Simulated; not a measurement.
{"material": "R-3m HgIn(01-12) on Imma MgB₇(001)", "family": "metals on semiconductors and insulators", "design": {"substrate": "MgB7", "film": "HgIn", "fit": 1}, "method": "One abrupt interface between two stoichiometric slabs in vacuum, at 0 K, with the film strained to the substrate. Indices are on the axes of each space group's standard setting. Each crystal was relaxed beforehand in r²SCAN+rVV10 in VASP. The learned potential PET-MAD ranked its faces and endings, and with D3 chose the arrangement, and but for magnetic metals and some other magnets set the film's thinning and inner displacements and each slab's far face, which DFT holds as they are. r²SCAN+rVV10 in our DFT code (PAW, 480 eV, dipole correction) relaxed up to 6 Å on each side of the interface, and the same atoms of each slab alone, for up to three pairs of endings. The values are those of the pair with the highest work of separation less the cost of its two cuts, which is the potential's less what the bare slabs gain in DFT. Band edges are those of the unstrained bulk crystals in HSE06, plus any spin–orbit shift from r²SCAN in VASP, lined up by the atoms' potentials in each slab's middle, and followed to the interface along any field there.", "check_against_measurements": {"summary": "The barriers were compared with published measurements on 249 pairs, whatever face was measured and with a pair's two barriers related by its measured gap, and were 0.45 eV off for electrons and 0.53 for holes (root mean square), with the largest misses on wide gaps. Their differences between two substrates under one metal beat predicting none, though for electrons only narrowly without the gaps of over 5 eV, but those between two metals on one substrate didn't: they were 0.44 eV off against 0.38, though 70% of those measured at 0.2 eV or more had the right sign. The works were compared with those of 62 pairs, mostly from liquid drops on ceramics or glass and then raised by 28% (the median by which the solid metals' calculated surface energies exceed their liquids' measured surface tensions), and were 0.76 J/m² too high on average, most of all on nitrides, SiC and diamond, and their differences were worse than predicting none (1.04 against 0.54 J/m²). The dipole is unchecked. Where two metals' barriers were calculated to differ by 0.65 eV or more, the measured difference was typically a third of that, so a ranking of metals is the calculation's, and may not hold in real contacts. The 25 electron barriers that were calculated at 0.6 eV or less, with 1.5 eV or more for holes, were 0.5 eV too low on average. About a fifth of the library was added after this comparison: most of its magnets, ordered alloys and semimetals, every crystal of over 24 atoms, and those with Pr, Nd or a noble gas. Eleven electron barriers with those metals, seven of them Cr's, were then 0.77 eV off, or 0.43 without Cr on BN, which was 2.2 eV too low. Three more were stopped unfinished.", "properties": {"electron barrier": {"bar": "missed, with an error in a change of substrate of 0.63 eV, against a bar of 0.40 and 1.31 for predicting no change", "least_change_taken_as_resolved": "0.65 eV"}, "hole barrier": {"bar": "missed, with an error in a change of substrate of 0.80 eV, against a bar of 0.40 and 1.71 for predicting no change", "least_change_taken_as_resolved": "0.8 eV"}}, "failed": {"a barrier's change between two metals on one substrate": "an error of 0.44 eV, against a bar of 0.40 and 0.38 for predicting no change", "work of separation": "an error in a change of 1.04 J/m², against a bar of 0.45 and 0.54 for predicting no change"}}, "known_limit": "Against measurements of liquid metals on crystals with a gap, this method's works of separation did worse than predicting no change. They are those of ideal, clean faces, and can be many times the measured ones, above all on diamond, SiC and nitrides. Our DFT code often warns that a k-mesh, which is shifted off Γ, lacks the crystal's symmetry. For 107 bulk crystals with that warning, the HSE06 gaps were within 0.1 eV of VASP's. Its effect on the slabs is untested.", "warnings": ["Only those faces of MgB₇ that have small cells were tried, so it may have one of lower energy.", "Nothing tests how far the two crystals would react in time, or whether this interface could be grown. Other faces, endings or oxygen contents can give very different values."], "caution": "Some of these results are doubtful; see the notes after them.", "substrate": {"formula": "MgB7", "space_group": "Imma", "lattice_lengths_A": [5.954, 10.416, 8.092], "face": "(001)", "cells_in_the_ending": 1, "outer_planes_before_relaxing": "Mg, B₆ at 0.7 Å, MgB₂ at 1.0 Å, B₆ at 1.7 Å (the cut goes through a plane of Mg₂, and leaves it partly filled, with Mg)", "on_the_relaxed_bare_face": "each element's outermost atom lies at a depth of 0.0 Å for Mg and 0.8 Å for B", "hse06_gap_eV": 2.15, "r2scan_rvv10_gap_without_spin_orbit_coupling_eV": 1.67, "spin_orbit_coupling_included": false, "bare_ionisation_energy_eV": 5.48, "bare_electron_affinity_eV": 3.33}, "film": {"formula": "HgIn", "space_group": "R-3m", "lattice_lengths_A": [3.67, 3.67, 12.975], "face": "(01-12)", "cells_in_the_ending": 1, "outer_planes_before_relaxing": "HgIn, HgIn at 2.9 Å", "on_the_relaxed_bare_face": "each element's outermost atom lies at a depth of 0.0 Å for Hg and 0.2 Å for In", "note": "The lattice lengths are the unstrained crystal's, and the bare levels the strained film's.", "bare_work_function_eV": 3.99}, "fit": "7 cells of HgIn(01-12) on 2 of MgB₇(001), with [21-3-2] along [010], in 124.0 Å² and 326 atoms; the film is strained by +2.8% and −2.5% in the plane and +0.2% along its normal", "values": {"electron_barrier_eV": 0.74, "hole_barrier_eV": 1.41, "work_of_separation_J_per_m2": 1.77, "shortest_distance_across_A": 2.27, "interface_dipole_eV": -0.09}, "standard_errors": {}, "definitions": {"electron_barrier_eV": "The substrate's conduction edge less the Fermi level.", "hole_barrier_eV": "The Fermi level less the substrate's valence edge.", "work_of_separation_J_per_m2": "The energy to part the interface into two relaxed slabs, with the film still strained.", "shortest_distance_across_A": "The shortest distance between an atom of the substrate and one of the film.", "interface_dipole_eV": "How far joining raises the film's levels against the substrate's, from where a common vacuum level puts them."}, "search": ["the learned potential PET-MAD, with D3's dispersion, relaxed 32 placings, and has a work of separation of 1.81 J/m² for this one", "MgB₇ ends, before relaxing and in one cell of its face, in Mg, B₆ at 0.7 Å, MgB₂ at 1.0 Å, B₆ at 1.7 Å (the cut goes through a plane of Mg₂, and leaves it partly filled, with Mg)", "HgIn ends, before relaxing and in one cell of its face, in HgIn, HgIn at 2.9 Å"], "other_endings": [], "bonding": "shortest distance across 2.27 Å (Hg–B, the film's atom first); contacts within 1.17 times their covalent radii and 0.7 Å of both atoms' shortest: Hg–B 4.0 per nm² at 2.27–2.49 Å, In–B 6.4 per nm² at 2.35–2.60 Å, Hg–Mg 4.0 per nm² at 2.71–3.04 Å, In–Mg 2.4 per nm² at 2.86–3.17 Å", "structure": {"cell_A": [[0.0, 10.416, 0.0], [-11.909, 0.0, 0.0], [0.0, 0.0, 43.2]], "symbols": "Mg B B B B B B Mg B B B B B B B B B B B B B B B B Mg B B B B B B Mg Mg B B B B B B Mg B B B B B B B B B B B B B B B B Mg B B B B B B Mg Mg B B B B B B Mg B B B B B B B B B B B B B B B B Mg B B B B B B Mg Mg B B B B B B Mg B B B B B B B B B B B B B B B B Mg B B B B B B Mg Mg B B B B B B Mg B B B B B B B B B B B B B B B B Mg B B B B B B Mg Mg B B B B B B Mg B B B B B B B B B B B B B B B B Mg B B B B B B Mg Mg B B B B B B Mg B B B B B B B B B B B B B B B B Mg B B B B B B Mg Mg B B B B B B Mg B B B B B B B B B B B B B B B B Mg B B B B B B Mg Hg In Hg In Hg In Hg In Hg In Hg In Hg In Hg In Hg In Hg In Hg In Hg In Hg In Hg In Hg In Hg In Hg In Hg In Hg In Hg In Hg In Hg In Hg In Hg In Hg In Hg In Hg In Hg In Hg In Hg In Hg In Hg In Hg In Hg In Hg In", "substrate_atoms": 256, "positions_from_the_learned_potential_A": [[-1.73, 2.6, 6.97], [-2.98, 0.79, 7.57], [-2.98, 4.41, 7.57], [-3.82, 9.78, 7.74], [-2.14, 5.86, 7.74], [-2.14, 9.76, 7.74], [-3.83, 5.84, 7.74], [-11.84, 7.79, 7.83], [-5.94, 3.44, 8.2], [-11.89, 1.77, 8.2], [-1.45, 0.82, 8.5], [-4.5, 4.35, 8.49], [-4.5, 0.85, 8.48], [-1.45, 4.39, 8.51], [-2.98, 8.66, 8.81], [-2.99, 6.96, 8.81], [-2.98, 1.75, 9.1], [-2.98, 3.46, 9.1], [-4.49, 9.61, 9.32], [-1.47, 6.02, 9.32], [-1.47, 9.6, 9.32], [-4.49, 6.01, 9.32], [-5.96, 6.73, 9.89], [-5.96, 8.89, 9.89], [-11.86, 2.6, 10.35], [-2.05, 0.68, 10.23], [-3.91, 4.53, 10.23], [-3.91, 0.68, 10.23], [-2.05, 4.53, 10.23], [-2.98, 9.58, 10.37], [-2.98, 6.04, 10.37], [-4.46, 7.81, 10.97], [-1.5, 7.81, 10.98], [-5.95, 6.07, 11.56], [-5.95, 9.55, 11.56], [-0.94, 4.54, 11.66], [-5.02, 0.66, 11.66], [-5.01, 4.55, 11.66], [-0.94, 0.66, 11.66], [-2.98, 2.6, 11.89], [-2.98, 8.94, 12.05], [-2.98, 6.68, 12.05], [-4.48, 6.02, 12.62], [-1.47, 9.6, 12.62], [-1.47, 6.02, 12.62], [-4.48, 9.6, 12.62], [-5.95, 3.48, 12.79], [-5.95, 1.73, 12.79], [-5.95, 6.94, 13.18], [-5.95, 8.68, 13.18], [-1.47, 4.39, 13.34], [-4.48, 0.81, 13.34], [-4.48, 4.39, 13.34], [-1.47, 0.81, 13.34], [-2.98, 1.48, 13.92], [-2.98, 3.73, 13.92], [-2.98, 7.81, 14.08], [-5.03, 5.87, 14.31], [-0.93, 9.75, 14.31], [-0.93, 5.87, 14.31], [-5.03, 9.75, 14.31], [-5.95, 4.35, 14.41], [0.0, 0.86, 14.41], [-1.49, 2.6, 15.01], [-4.47, 2.6, 15.01], [-2.98, 0.86, 15.6], [-2.98, 4.35, 15.6], [-3.9, 9.75, 15.71], [-2.05, 5.87, 15.71], [-2.05, 9.75, 15.71], [-3.9, 5.87, 15.71], [0.0, 7.81, 15.93], [-5.95, 3.73, 16.1], [-5.95, 1.48, 16.1], [-1.51, 0.81, 16.67], [-4.45, 4.39, 16.67], [-4.45, 0.81, 16.67], [-1.51, 4.39, 16.67], [-2.98, 8.68, 16.83], [-2.98, 6.94, 16.83], [-2.98, 1.73, 17.23], [-2.98, 3.48, 17.23], [-4.45, 9.6, 17.39], [-1.51, 6.02, 17.39], [-1.51, 9.6, 17.39], [-4.45, 6.02, 17.39], [-5.95, 6.68, 17.96], [-5.95, 8.94, 17.96], [-5.75, 2.59, 18.15], [-2.04, 0.65, 18.33], [-3.91, 4.54, 18.35], [-3.91, 0.66, 18.36], [-2.04, 4.56, 18.33], [-2.99, 9.55, 18.45], [-2.98, 6.07, 18.45], [-4.48, 7.81, 19.05], [-1.49, 7.81, 19.05], [-5.95, 6.04, 19.64], [-5.96, 9.58, 19.65], [-0.93, 4.54, 19.74], [-5.01, 0.67, 19.81], [-5.01, 4.51, 19.77], [-0.92, 0.66, 19.74], [-2.69, 2.59, 19.6], [-2.99, 8.91, 20.15], [-2.98, 6.7, 20.14], [-4.47, 6.0, 20.71], [-1.51, 9.61, 20.69], [-1.5, 6.01, 20.71], [-4.48, 9.6, 20.75], [-0.02, 3.45, 20.84], [-5.96, 1.74, 20.93], [-5.96, 6.93, 21.21], [-5.99, 8.68, 21.23], [-1.52, 4.36, 21.44], [-4.47, 0.82, 21.56], [-4.47, 4.35, 21.5], [-1.52, 0.85, 21.42], [-2.98, 1.75, 21.74], [-2.98, 3.44, 21.72], [-3.21, 7.76, 22.16], [-5.1, 5.81, 22.33], [-0.93, 9.83, 22.31], [-0.91, 5.81, 22.36], [-5.12, 9.73, 22.37], [-6.0, 4.33, 22.43], [-0.07, 0.91, 22.44], [-4.59, 2.67, 23.17], [-7.69, 2.6, 6.97], [-8.93, 0.79, 7.57], [-8.94, 4.41, 7.57], [-9.78, 9.78, 7.74], [-8.1, 5.86, 7.74], [-8.1, 9.76, 7.74], [-9.78, 5.84, 7.74], [-5.89, 7.79, 7.83], [-11.89, 3.44, 8.2], [-5.94, 1.77, 8.2], [-7.4, 0.82, 8.5], [-10.45, 4.35, 8.49], [-10.45, 0.85, 8.48], [-7.41, 4.39, 8.51], [-8.94, 8.66, 8.81], [-8.94, 6.96, 8.81], [-8.94, 1.75, 9.1], [-8.94, 3.46, 9.1], [-10.45, 9.61, 9.32], [-7.42, 6.02, 9.32], [-7.42, 9.6, 9.32], [-10.45, 6.01, 9.32], [-0.0, 6.73, 9.89], [-0.0, 8.89, 9.89], [-5.9, 2.6, 10.35], [-8.0, 0.68, 10.23], [-9.86, 4.53, 10.23], [-9.86, 0.68, 10.23], [-8.01, 4.53, 10.23], [-8.93, 9.58, 10.37], [-8.93, 6.04, 10.37], [-10.41, 7.81, 10.97], [-7.45, 7.81, 10.98], [-11.91, 6.07, 11.56], [-0.0, 9.55, 11.56], [-6.89, 4.54, 11.66], [-10.97, 0.66, 11.66], [-10.97, 4.55, 11.66], [-6.9, 0.66, 11.66], [-8.93, 2.6, 11.89], [-8.93, 8.94, 12.05], [-8.93, 6.68, 12.05], [-10.44, 6.02, 12.62], [-7.43, 9.6, 12.62], [-7.43, 6.02, 12.62], [-10.44, 9.6, 12.62], [0.0, 3.48, 12.79], [-11.91, 1.73, 12.79], [0.0, 6.94, 13.18], [0.0, 8.68, 13.18], [-7.43, 4.39, 13.34], [-10.44, 0.81, 13.34], [-10.44, 4.39, 13.34], [-7.43, 0.81, 13.34], [-8.93, 1.48, 13.92], [-8.93, 3.73, 13.92], [-8.93, 7.81, 14.08], [-10.98, 5.87, 14.31], [-6.88, 9.75, 14.31], [-6.88, 5.87, 14.31], [-10.98, 9.75, 14.31], [0.0, 4.35, 14.41], [-5.95, 0.86, 14.41], [-7.44, 2.6, 15.01], [-10.42, 2.6, 15.01], [-8.93, 0.86, 15.6], [-8.93, 4.35, 15.6], [-9.86, 9.75, 15.71], [-8.0, 5.87, 15.71], [-8.0, 9.75, 15.71], [-9.86, 5.87, 15.71], [-5.95, 7.81, 15.93], [0.0, 3.73, 16.1], [0.0, 1.48, 16.1], [-7.46, 0.81, 16.67], [-10.4, 4.39, 16.67], [-10.4, 0.81, 16.67], [-7.46, 4.39, 16.67], [-8.93, 8.68, 16.83], [-8.93, 6.94, 16.83], [-8.93, 1.73, 17.23], [-8.93, 3.48, 17.23], [-10.4, 9.6, 17.39], [-7.46, 6.02, 17.39], [-7.46, 9.6, 17.39], [-10.4, 6.02, 17.39], [0.0, 6.68, 17.96], [0.0, 8.94, 17.96], [-11.68, 2.6, 18.14], [-7.99, 0.66, 18.34], [-9.87, 4.54, 18.35], [-9.86, 0.66, 18.36], [-7.99, 4.55, 18.33], [-8.94, 9.55, 18.46], [-8.94, 6.07, 18.45], [-10.42, 7.81, 19.04], [-7.44, 7.82, 19.07], [-0.0, 6.05, 19.65], [-0.0, 9.56, 19.66], [-6.88, 4.53, 19.74], [-10.96, 0.67, 19.79], [-10.98, 4.53, 19.76], [-6.88, 0.68, 19.78], [-8.67, 2.62, 19.65], [-8.94, 8.91, 20.17], [-8.94, 6.7, 20.15], [-10.44, 5.98, 20.72], [-7.46, 9.62, 20.7], [-7.45, 6.0, 20.69], [-10.44, 9.62, 20.76], [-5.96, 3.45, 20.88], [-0.01, 1.74, 20.85], [-0.02, 6.92, 21.26], [-0.04, 8.69, 21.26], [-7.47, 4.36, 21.43], [-10.44, 0.85, 21.55], [-10.44, 4.32, 21.49], [-7.47, 0.85, 21.5], [-8.92, 1.74, 21.79], [-8.94, 3.43, 21.78], [-9.5, 7.75, 22.13], [-11.06, 5.77, 22.36], [-6.88, 9.78, 22.32], [-6.83, 5.83, 22.29], [-11.11, 9.8, 22.38], [-0.06, 4.28, 22.43], [-5.98, 0.83, 22.5], [-10.5, 2.6, 23.33], [-2.47, 9.72, 36.23], [-5.02, 8.23, 35.86], [-5.33, 6.58, 33.26], [-2.78, 8.1, 33.16], [-3.2, 7.04, 30.41], [-4.05, 10.02, 30.41], [-4.58, 8.85, 27.77], [-4.4, 5.82, 27.49], [-4.29, 6.14, 24.44], [-4.84, 8.97, 24.63], [-5.88, 0.79, 36.23], [-8.43, 9.72, 35.86], [-8.74, 8.07, 33.26], [-6.19, 9.59, 33.16], [-6.6, 8.53, 30.41], [-7.45, 1.09, 30.41], [-7.96, 10.29, 27.85], [-7.1, 7.73, 26.84], [-7.47, 6.72, 24.22], [-8.09, 9.53, 24.26], [-4.18, 5.26, 36.23], [-6.72, 3.76, 35.86], [-7.04, 2.12, 33.26], [-4.49, 3.64, 33.16], [-4.9, 2.58, 30.41], [-5.75, 5.55, 30.41], [-7.1, 4.74, 27.26], [-5.9, 2.11, 27.65], [-6.12, 1.27, 24.88], [-7.68, 3.62, 23.97], [-9.28, 2.28, 36.23], [-11.83, 0.79, 35.86], [-0.23, 9.56, 33.26], [-9.59, 0.66, 33.16], [-10.0, 10.02, 30.41], [-10.85, 2.58, 30.41], [-1.81, 2.73, 27.95], [-10.58, 8.96, 27.45], [-10.86, 8.83, 24.51], [-0.1, 1.04, 26.04], [-7.58, 6.74, 36.23], [-10.13, 5.25, 35.86], [-10.44, 3.61, 33.26], [-7.89, 5.13, 33.16], [-8.3, 4.06, 30.41], [-9.15, 7.04, 30.41], [-9.85, 6.18, 27.59], [-9.51, 3.1, 27.82], [-9.11, 1.41, 25.57], [-10.14, 5.77, 24.55], [-0.77, 3.77, 36.23], [-3.32, 2.28, 35.86], [-3.63, 0.63, 33.26], [-1.08, 2.15, 33.16], [-1.5, 1.09, 30.41], [-2.35, 4.06, 30.41], [-3.43, 3.68, 25.62], [-3.39, 0.78, 26.3], [-2.04, 9.57, 24.23], [-1.45, 2.64, 23.6], [-10.98, 8.23, 36.23], [-1.62, 6.74, 35.86], [-1.93, 5.09, 33.26], [-11.29, 6.62, 33.16], [-11.7, 5.55, 30.41], [-0.64, 8.53, 30.41], [-1.61, 9.22, 27.67], [-1.38, 6.24, 27.61], [-11.83, 4.1, 26.11], [-1.33, 6.61, 24.55]], "relaxed_positions_A": [[-1.73, 2.6, 6.97], [-2.98, 0.79, 7.57], [-2.98, 4.41, 7.57], [-3.82, 9.78, 7.74], [-2.14, 5.86, 7.74], [-2.14, 9.76, 7.74], [-3.83, 5.84, 7.74], [-11.84, 7.79, 7.83], [-5.94, 3.44, 8.2], [-11.89, 1.77, 8.2], [-1.45, 0.82, 8.5], [-4.5, 4.35, 8.49], [-4.5, 0.85, 8.48], [-1.45, 4.39, 8.51], [-2.98, 8.66, 8.81], [-2.99, 6.96, 8.81], [-2.98, 1.75, 9.1], [-2.98, 3.46, 9.1], [-4.49, 9.61, 9.32], [-1.47, 6.02, 9.32], [-1.47, 9.6, 9.32], [-4.49, 6.01, 9.32], [-5.96, 6.73, 9.89], [-5.96, 8.89, 9.89], [-11.86, 2.6, 10.35], [-2.05, 0.68, 10.23], [-3.91, 4.53, 10.23], [-3.91, 0.68, 10.23], [-2.05, 4.53, 10.23], [-2.98, 9.58, 10.37], [-2.98, 6.04, 10.37], [-4.46, 7.81, 10.97], [-1.5, 7.81, 10.98], [-5.95, 6.07, 11.56], [-5.95, 9.55, 11.56], [-0.94, 4.54, 11.66], [-5.02, 0.66, 11.66], [-5.01, 4.55, 11.66], [-0.94, 0.66, 11.66], [-2.98, 2.6, 11.89], [-2.98, 8.94, 12.05], [-2.98, 6.68, 12.05], [-4.48, 6.02, 12.62], [-1.47, 9.6, 12.62], [-1.47, 6.02, 12.62], [-4.48, 9.6, 12.62], [-5.95, 3.48, 12.79], [-5.95, 1.73, 12.79], [-5.95, 6.94, 13.18], [-5.95, 8.68, 13.18], [-1.47, 4.39, 13.34], [-4.48, 0.81, 13.34], [-4.48, 4.39, 13.34], [-1.47, 0.81, 13.34], [-2.98, 1.48, 13.92], [-2.98, 3.73, 13.92], [-2.98, 7.81, 14.08], [-5.03, 5.87, 14.31], [-0.93, 9.75, 14.31], [-0.93, 5.87, 14.31], [-5.03, 9.75, 14.31], [-5.95, 4.35, 14.41], [0.0, 0.86, 14.41], [-1.49, 2.6, 15.01], [-4.47, 2.6, 15.01], [-2.98, 0.86, 15.6], [-2.98, 4.35, 15.6], [-3.9, 9.75, 15.71], [-2.05, 5.87, 15.71], [-2.05, 9.75, 15.71], [-3.9, 5.87, 15.71], [0.0, 7.81, 15.93], [-5.95, 3.73, 16.1], [-5.95, 1.48, 16.1], [-1.51, 0.81, 16.67], [-4.45, 4.39, 16.67], [-4.45, 0.81, 16.67], [-1.51, 4.39, 16.67], [-2.98, 8.68, 16.83], [-2.98, 6.94, 16.83], [-2.98, 1.73, 17.23], [-2.98, 3.48, 17.23], [-4.45, 9.6, 17.39], [-1.51, 6.02, 17.39], [-1.51, 9.6, 17.39], [-4.45, 6.02, 17.39], [-5.95, 6.68, 17.96], [-5.95, 8.94, 17.96], [-5.71, 2.59, 18.14], [-2.04, 0.65, 18.33], [-3.91, 4.54, 18.35], [-3.91, 0.66, 18.36], [-2.04, 4.56, 18.33], [-2.99, 9.55, 18.45], [-2.98, 6.07, 18.45], [-4.49, 7.81, 19.08], [-1.48, 7.81, 19.09], [-5.95, 6.04, 19.65], [-5.96, 9.58, 19.66], [-0.93, 4.54, 19.75], [-5.01, 0.68, 19.81], [-5.02, 4.51, 19.77], [-0.92, 0.67, 19.74], [-2.62, 2.6, 19.65], [-2.99, 8.95, 20.14], [-2.99, 6.66, 20.14], [-4.47, 5.98, 20.72], [-1.51, 9.62, 20.7], [-1.5, 6.0, 20.72], [-4.49, 9.62, 20.75], [-0.02, 3.46, 20.85], [-5.97, 1.74, 20.92], [-5.97, 6.92, 21.23], [-5.99, 8.68, 21.24], [-1.53, 4.35, 21.44], [-4.48, 0.83, 21.56], [-4.48, 4.34, 21.5], [-1.53, 0.86, 21.42], [-2.99, 1.75, 21.76], [-2.98, 3.45, 21.74], [-3.16, 7.79, 22.15], [-5.1, 5.81, 22.35], [-0.93, 9.83, 22.31], [-0.91, 5.82, 22.37], [-5.13, 9.74, 22.38], [-6.01, 4.31, 22.45], [-0.08, 0.92, 22.46], [-4.54, 2.7, 23.3], [-7.69, 2.6, 6.97], [-8.93, 0.79, 7.57], [-8.94, 4.41, 7.57], [-9.78, 9.78, 7.74], [-8.1, 5.86, 7.74], [-8.1, 9.76, 7.74], [-9.78, 5.84, 7.74], [-5.89, 7.79, 7.83], [-11.89, 3.44, 8.2], [-5.94, 1.77, 8.2], [-7.4, 0.82, 8.5], [-10.45, 4.35, 8.49], [-10.45, 0.85, 8.48], [-7.41, 4.39, 8.51], [-8.94, 8.66, 8.81], [-8.94, 6.96, 8.81], [-8.94, 1.75, 9.1], [-8.94, 3.46, 9.1], [-10.45, 9.61, 9.32], [-7.42, 6.02, 9.32], [-7.42, 9.6, 9.32], [-10.45, 6.01, 9.32], [-0.0, 6.73, 9.89], [-0.0, 8.89, 9.89], [-5.9, 2.6, 10.35], [-8.0, 0.68, 10.23], [-9.86, 4.53, 10.23], [-9.86, 0.68, 10.23], [-8.01, 4.53, 10.23], [-8.93, 9.58, 10.37], [-8.93, 6.04, 10.37], [-10.41, 7.81, 10.97], [-7.45, 7.81, 10.98], [-11.91, 6.07, 11.56], [-0.0, 9.55, 11.56], [-6.89, 4.54, 11.66], [-10.97, 0.66, 11.66], [-10.97, 4.55, 11.66], [-6.9, 0.66, 11.66], [-8.93, 2.6, 11.89], [-8.93, 8.94, 12.05], [-8.93, 6.68, 12.05], [-10.44, 6.02, 12.62], [-7.43, 9.6, 12.62], [-7.43, 6.02, 12.62], [-10.44, 9.6, 12.62], [0.0, 3.48, 12.79], [-11.91, 1.73, 12.79], [0.0, 6.94, 13.18], [0.0, 8.68, 13.18], [-7.43, 4.39, 13.34], [-10.44, 0.81, 13.34], [-10.44, 4.39, 13.34], [-7.43, 0.81, 13.34], [-8.93, 1.48, 13.92], [-8.93, 3.73, 13.92], [-8.93, 7.81, 14.08], [-10.98, 5.87, 14.31], [-6.88, 9.75, 14.31], [-6.88, 5.87, 14.31], [-10.98, 9.75, 14.31], [0.0, 4.35, 14.41], [-5.95, 0.86, 14.41], [-7.44, 2.6, 15.01], [-10.42, 2.6, 15.01], [-8.93, 0.86, 15.6], [-8.93, 4.35, 15.6], [-9.86, 9.75, 15.71], [-8.0, 5.87, 15.71], [-8.0, 9.75, 15.71], [-9.86, 5.87, 15.71], [-5.95, 7.81, 15.93], [0.0, 3.73, 16.1], [0.0, 1.48, 16.1], [-7.46, 0.81, 16.67], [-10.4, 4.39, 16.67], [-10.4, 0.81, 16.67], [-7.46, 4.39, 16.67], [-8.93, 8.68, 16.83], [-8.93, 6.94, 16.83], [-8.93, 1.73, 17.23], [-8.93, 3.48, 17.23], [-10.4, 9.6, 17.39], [-7.46, 6.02, 17.39], [-7.46, 9.6, 17.39], [-10.4, 6.02, 17.39], [0.0, 6.68, 17.96], [0.0, 8.94, 17.96], [-11.64, 2.6, 18.14], [-8.0, 0.66, 18.34], [-9.86, 4.55, 18.35], [-9.86, 0.66, 18.36], [-8.0, 4.56, 18.33], [-8.94, 9.55, 18.46], [-8.94, 6.07, 18.45], [-10.43, 7.81, 19.08], [-7.43, 7.81, 19.11], [-0.0, 6.05, 19.66], [-0.0, 9.57, 19.66], [-6.88, 4.53, 19.75], [-10.97, 0.68, 19.79], [-10.98, 4.52, 19.77], [-6.88, 0.68, 19.79], [-8.6, 2.62, 19.7], [-8.95, 8.96, 20.15], [-8.94, 6.66, 20.14], [-10.44, 5.97, 20.73], [-7.46, 9.63, 20.71], [-7.45, 5.99, 20.71], [-10.44, 9.63, 20.76], [-5.98, 3.45, 20.88], [-0.02, 1.75, 20.85], [-0.02, 6.92, 21.27], [-0.04, 8.7, 21.25], [-7.48, 4.35, 21.44], [-10.44, 0.86, 21.54], [-10.45, 4.32, 21.51], [-7.48, 0.86, 21.5], [-8.94, 1.74, 21.8], [-8.95, 3.45, 21.81], [-9.29, 7.76, 22.14], [-11.07, 5.79, 22.38], [-6.89, 9.78, 22.34], [-6.83, 5.83, 22.32], [-11.11, 9.81, 22.39], [-0.07, 4.29, 22.46], [-6.0, 0.84, 22.51], [-10.47, 2.59, 23.39], [-2.63, 9.83, 36.31], [-5.17, 8.34, 35.94], [-5.49, 6.69, 33.34], [-2.94, 8.21, 33.24], [-3.35, 7.15, 30.49], [-4.2, 10.12, 30.49], [-4.57, 8.86, 27.83], [-4.31, 5.84, 27.61], [-4.17, 6.16, 24.41], [-4.83, 8.93, 24.66], [-6.03, 0.9, 36.31], [-8.58, 9.82, 35.94], [-8.89, 8.18, 33.34], [-6.34, 9.7, 33.24], [-6.75, 8.64, 30.49], [-7.6, 1.2, 30.49], [-7.96, 10.32, 27.9], [-7.1, 7.66, 27.05], [-7.42, 6.68, 24.35], [-8.03, 9.48, 24.37], [-4.33, 5.36, 36.31], [-6.88, 3.87, 35.94], [-7.19, 2.23, 33.34], [-4.64, 3.75, 33.24], [-5.05, 2.68, 30.49], [-5.9, 5.66, 30.49], [-7.05, 4.67, 27.15], [-5.8, 2.12, 27.73], [-6.12, 1.25, 24.96], [-7.64, 3.6, 24.06], [-9.43, 2.39, 36.31], [-11.98, 0.9, 35.94], [-0.38, 9.67, 33.34], [-9.74, 0.77, 33.24], [-10.15, 10.12, 30.49], [-11.0, 2.68, 30.49], [-1.76, 2.72, 28.05], [-10.58, 8.95, 27.5], [-10.83, 8.82, 24.53], [-0.13, 1.02, 26.1], [-7.73, 6.85, 36.31], [-10.28, 5.36, 35.94], [-10.59, 3.71, 33.34], [-8.04, 5.24, 33.24], [-8.45, 4.17, 30.49], [-9.3, 7.15, 30.49], [-9.8, 6.14, 27.68], [-9.53, 3.12, 27.88], [-9.14, 1.38, 25.62], [-10.15, 5.88, 24.61], [-0.92, 3.88, 36.31], [-3.47, 2.38, 35.94], [-3.78, 0.74, 33.34], [-1.23, 2.26, 33.24], [-1.65, 1.2, 30.49], [-2.5, 4.17, 30.49], [-3.35, 3.77, 25.74], [-3.4, 0.8, 26.3], [-2.05, 9.56, 24.27], [-1.41, 2.62, 23.72], [-11.13, 8.34, 36.31], [-1.77, 6.85, 35.94], [-2.08, 5.2, 33.34], [-11.44, 6.72, 33.24], [-11.85, 5.66, 30.49], [-0.8, 8.64, 30.49], [-1.62, 9.28, 27.75], [-1.25, 6.26, 27.76], [-11.85, 4.1, 26.1], [-1.31, 6.68, 24.62]], "largest_force_eV_per_A": 0.064}, "notes_on_the_results": {"warnings": ["Alone, the slab of MgB₇ has states deep in its gap, as a face that isn't fully reconstructed does. Its bare levels, the dipole and the work may therefore be far from a real surface's, and so may the line-up where the crystals hardly bond.", "The joined cell has rearranged, moving an atom of Hg in HgIn by 2.5 Å, and another search could end elsewhere.", "In the joined cell, through much of the slab of HgIn, some distances between neighbours have changed by about 0.6 Å beyond any strain, so it may no longer have the structure that is named."]}, "run_times": ["structure search with the learned potential PET-MAD and D3 (326 atoms): 856 s on 16 vCPUs (Intel Xeon).", "r²SCAN+rVV10 potentials and edges of a bulk crystal in our DFT code (32 atoms): 11 s on 16 vCPUs (Intel Xeon).", "HSE06 band edges of a bulk crystal in our DFT code (32 atoms): 22 s on 16 vCPUs (Intel Xeon).", "r²SCAN+rVV10 relaxation of a slab in our DFT code, 3 runs (70 to 326 atoms): 115 to 888 s each on 16 vCPUs (AMD EPYC).", "r²SCAN+rVV10 single point of a slab in our DFT code (326 atoms): 528 s on 60 vCPUs (Intel Xeon).", "r²SCAN+rVV10 single point of a slab in our DFT code, 2 runs (70 to 256 atoms): 365 to 433 s each on 16 vCPUs (AMD EPYC, Intel Xeon)."]}